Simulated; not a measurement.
{"title": "Cr dissolved in ordered Ta₄N₃", "series": ["Cr in conducting nitrides, between the sites", "Cr in conducting nitrides, on a metal's site", "Guests in ordered Ta₄N₃, between the sites", "Guests in ordered Ta₄N₃, on the Ta site"], "method": "Plane-wave PAW DFT in our DFT code, in a neutral periodic cell of the ideal crystal, of fixed size, at 0 K, with no zero-point energy or spin–orbit coupling. The learned potential PET-MAD-S 1.6 proposed starting structures, and gives none of the values. r²SCAN relaxed them with quicker settings: a 2×2×2 k-mesh, a smearing of 0.2 eV, coarser grids, larger cores for a host's late metals, and plane waves that fade out around 390 eV. r²SCAN's energies are single points at those structures, on a 6×6×6 mesh (interpolated from a coarser one) with that cutoff at 510 eV and a search for lower electronic and magnetic states, and are extrapolated from a smearing of 0.1 eV to none. PBEsol, RPBE and optB86b-vdW gave single points on the coarse mesh, with spin only where r²SCAN has moments and with those structures stretched to each one's own lattice, and take r²SCAN's correction for the mesh. Tantalum has 13 valence electrons.", "definitions": "A solution energy is that of putting one guest atom in the crystal, and is positive where that costs energy. The guest comes from body-centred cubic Cr, begun antiferromagnetic, whose atoms' moments, in μB, are 2.5 in r²SCAN, 0.0 in PBEsol, 1.4 in RPBE and 0.8 in optB86b-vdW. A removed host atom joins its own pure element (body-centred cubic Ta; N₂ gas), so energies for different sites aren't for one equilibrium. A relaxation volume is by how much the defect would swell the crystal at a fixed shape (which the bulk modulus also assumes), from the cell's pressure. The strain energy is roughly what that swelling would take off the solution energy, and hasn't been taken off.", "known_errors": "These solution energies haven't been checked against measurements. In tests, a final mesh 1.6 times as dense moved 9 solution energies by 0.03 eV on average (0.9% of their size, and 0.06 eV at most). Cells of twice the size moved 15 solution energies by 0.05 eV on average (1.4% of their size, and 0.19 eV at most). VASP in our DFT code's place moved 9 solution energies by 0.01 eV on average (0.3% of their size, and 0.03 eV at most).", "host": {"name": "ordered Ta₄N₃", "structure": "Nb₄N₃ type, which is rock salt with ordered vacancies on a quarter of the nitrogen sites", "space_group": "I4/mmm (139)", "r²SCAN lattice constants, Å": [4.381, 4.381, 8.578], "r²SCAN bulk modulus, GPa": 324, "supercell": "112 sites, at least 12.26 Å from their images", "formation energy, eV per atom": {"r²SCAN": -1.06, "PBEsol": -1.1, "RPBE": -0.75, "optB86b-vdW": -1.09}, "r²SCAN mean Bader charges, e": {"Ta": 1.41, "N": -1.89}}, "sites": {"on the Ta site": {"solution energy, eV": {"against pure Ta": {"r²SCAN": 0.95, "PBEsol": 1.39, "RPBE": 1.07, "optB86b-vdW": 1.26}}, "agreement": "r²SCAN, PBEsol, RPBE and optB86b-vdW put it from 0.95 to 1.39 eV, a spread of 46% of r²SCAN's value.", "in r²SCAN": {"guest's nearest atoms' distances, Å": {"N": [2.11, 2.11, 2.11, 2.11, 2.2]}, "guest's Bader charge, e": 1.22, "guest's Bader volume, Å³": 9.5, "guest's moment, μB": 2.51, "relaxation volume, Å³": -2.5, "those distances in the perfect crystal, Å": {"N": [2.2, 2.2, 2.2, 2.2, 2.3]}, "guest's distance from the site, Å": 0.13, "largest move of a host atom, Å": 0.08, "strain energy of the fixed cell, eV": 0.0, "atoms around the guest (x y z from it, Å)": "N -2.11 0.00 0.01; N 2.11 0.00 0.01; N 0.00 -2.11 0.01; N 0.00 2.11 0.01; N 0.00 0.00 2.20; Ta -2.21 0.00 -2.11; Ta 0.00 2.21 -2.11; Ta 0.00 -2.21 -2.11; Ta 2.21 0.00 -2.11; Ta -2.18 0.00 2.16; Ta 0.00 -2.18 2.16; Ta 0.00 2.18 2.16; Ta 2.18 0.00 2.16; Ta -2.19 -2.19 0.17; Ta -2.19 2.19 0.17; Ta 2.19 -2.19 0.17; Ta 2.19 2.19 0.17", "each Wyckoff site's energy over the lowest, with the quicker settings, eV": [["4c", 0.14], ["4e", 0.0]]}}, "added, as an interstitial": {"solution energy, eV": {"r²SCAN": 6.28, "PBEsol": 5.79, "RPBE": 5.77, "optB86b-vdW": 5.7}, "agreement": "r²SCAN, PBEsol, RPBE and optB86b-vdW put it from 5.70 to 6.28 eV, a spread of 9% of r²SCAN's value.", "in r²SCAN": {"form": "The guest lies off the sites, 1.7 Å from the nearest.", "guest's nearest atoms' distances, Å": {"N": [2.19, 2.19, 2.21], "Ta": [2.25, 2.25, 2.26, 2.63, 2.82, 2.82]}, "guest's Bader charge, e": 0.07, "guest's Bader volume, Å³": 10.3, "guest's moment, μB": 0.0, "relaxation volume, Å³": 12.8, "atoms around the guest (x y z from it, Å)": "N -0.59 1.47 -1.51; N 1.47 -0.59 -1.51; N 1.52 1.52 0.52; Ta 2.00 -0.75 0.68; Ta -0.75 2.00 0.68; Ta -0.84 -0.83 -1.93; Ta -0.55 -0.55 2.51; Ta -0.54 -2.72 0.48; Ta -2.72 -0.54 0.49; Ta 1.58 1.58 -1.78; N 1.68 -0.61 2.74; N -0.61 1.68 2.74; N 1.66 -2.82 0.51; N -2.83 1.66 0.51; N -0.58 -2.88 -1.66; N -2.88 -0.58 -1.65", "strain energy of the fixed cell, eV": 0.13}}}, "notes_on_the_results": {"doubts": ["In r²SCAN this ideal crystal would gain by forming vacancies at any chemical potentials, so a real one probably differs from it, and nothing is given for an equilibrium."]}, "run_times": ["r²SCAN relaxation of the perfect supercell, in our DFT code (112 atoms): 73 s on 16 vCPUs (AMD EPYC).", "r²SCAN single points at the full cutoff, on the fine mesh with a search for lower electronic states, and on the coarse mesh, in our DFT code (112 atoms): 1,028 s on 16 vCPUs (AMD EPYC).", "single points in PBEsol, RPBE, optB86b-vdW, in our DFT code (112 atoms): 108 s on 8 vCPUs (AMD EPYC).", "relaxations of a reference crystal or molecule in each functional, in our DFT code, 8 runs (1 to 7 atoms): 5 to 128 s each on 8 vCPUs (AMD EPYC).", "a search for single sites' forms with the learned potential PET-MAD-S 1.6, which only proposes structures (112 atoms): 355 s on 4 vCPUs (AMD EPYC).", "r²SCAN relaxations of one site, in our DFT code (112 atoms): 1,141 s on 8 vCPUs (AMD EPYC 9755).", "r²SCAN single points at the full cutoff, on the fine mesh with a search for lower electronic states, and on the coarse mesh, in our DFT code, 3 runs (112 to 113 atoms): 34 to 37 s each on one H100.", "single points in PBEsol, RPBE, optB86b-vdW, in our DFT code, 2 runs (112 to 113 atoms): 16 to 28 s each on one H100.", "a search for forms and paths with the learned potential PET-MAD-S 1.6, which only proposes structures, 2 runs (113 atoms): 2,972 to 3,732 s each on 8 vCPUs (AMD EPYC, Intel Xeon).", "a stretch of the search for the lowest path, which is many r²SCAN relaxations and elastic bands, in our DFT code, 2 runs (113 atoms): 557 to 1,295 s each on one H100."]}